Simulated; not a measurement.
{"material": "Fddd TiSi₂(010) on I-42d ZnSnAs₂(110)", "family": "metals on semiconductors and insulators", "design": {"substrate": "ZnSnAs2", "film": "TiSi2", "fit": 1}, "method": "One abrupt interface between two stoichiometric slabs in vacuum, at 0 K, with the film strained to the substrate. Indices are on the axes of each space group's standard setting. Each crystal was relaxed beforehand in r²SCAN+rVV10 in VASP. The learned potential PET-MAD ranked its faces and endings, and with D3 chose the arrangement, and but for magnetic metals and some other magnets set the film's thinning and inner displacements and each slab's far face, which DFT holds as they are. r²SCAN+rVV10 in our DFT code (PAW, 480 eV, dipole correction) relaxed up to 6 Å on each side of the interface, and the same atoms of each slab alone, for up to three pairs of endings. The values are those of the pair with the highest work of separation less the cost of its two cuts, which is the potential's less what the bare slabs gain in DFT. Band edges are those of the unstrained bulk crystals in HSE06, plus any spin–orbit shift from r²SCAN in VASP, lined up by the atoms' potentials in each slab's middle, and followed to the interface along any field there.", "check_against_measurements": {"summary": "The barriers were compared with published measurements on 249 pairs, whatever face was measured and with a pair's two barriers related by its measured gap, and were 0.45 eV off for electrons and 0.53 for holes (root mean square), with the largest misses on wide gaps. Their differences between two substrates under one metal beat predicting none, though for electrons only narrowly without the gaps of over 5 eV, but those between two metals on one substrate didn't: they were 0.44 eV off against 0.38, though 70% of those measured at 0.2 eV or more had the right sign. The works were compared with those of 62 pairs, mostly from liquid drops on ceramics or glass and then raised by 28% (the median by which the solid metals' calculated surface energies exceed their liquids' measured surface tensions), and were 0.76 J/m² too high on average, most of all on nitrides, SiC and diamond, and their differences were worse than predicting none (1.04 against 0.54 J/m²). The dipole is unchecked. Where two metals' barriers were calculated to differ by 0.65 eV or more, the measured difference was typically a third of that, so a ranking of metals is the calculation's, and may not hold in real contacts. The 25 electron barriers that were calculated at 0.6 eV or less, with 1.5 eV or more for holes, were 0.5 eV too low on average. About a fifth of the library was added after this comparison: most of its magnets, ordered alloys and semimetals, every crystal of over 24 atoms, and those with Pr, Nd or a noble gas. Eleven electron barriers with those metals, seven of them Cr's, were then 0.77 eV off, or 0.43 without Cr on BN, which was 2.2 eV too low. Three more were stopped unfinished.", "properties": {"electron barrier": {"bar": "missed, with an error in a change of substrate of 0.63 eV, against a bar of 0.40 and 1.31 for predicting no change", "least_change_taken_as_resolved": "0.65 eV"}, "hole barrier": {"bar": "missed, with an error in a change of substrate of 0.80 eV, against a bar of 0.40 and 1.71 for predicting no change", "least_change_taken_as_resolved": "0.8 eV"}}, "failed": {"a barrier's change between two metals on one substrate": "an error of 0.44 eV, against a bar of 0.40 and 0.38 for predicting no change", "work of separation": "an error in a change of 1.04 J/m², against a bar of 0.45 and 0.54 for predicting no change"}}, "known_limit": "Against measurements of liquid metals on crystals with a gap, this method's works of separation did worse than predicting no change. They are those of ideal, clean faces, and can be many times the measured ones, above all on diamond, SiC and nitrides. Our DFT code often warns that a k-mesh, which is shifted off Γ, lacks the crystal's symmetry. For 107 bulk crystals with that warning, the HSE06 gaps were within 0.1 eV of VASP's. Its effect on the slabs is untested.", "warnings": ["Nothing tests how far the two crystals would react in time, or whether this interface could be grown. Other faces, endings or oxygen contents can give very different values."], "caution": "Some of these results are doubtful; see the notes after them.", "substrate": {"formula": "ZnSnAs2", "space_group": "I-42d", "lattice_lengths_A": [5.851, 5.851, 11.709], "face": "(110)", "cells_in_the_ending": 1, "outer_planes_before_relaxing": "ZnSnAs₂, ZnSnAs₂ at 2.2 Å", "on_the_relaxed_bare_face": "each element's outermost atom lies at a depth of 0.0 Å for As, 0.7 Å for Sn and 0.8 Å for Zn", "hse06_gap_eV": 0.64, "r2scan_rvv10_gap_without_spin_orbit_coupling_eV": 0.35, "spin_orbit_coupling_included": true, "bare_ionisation_energy_eV": 5.12, "bare_electron_affinity_eV": 4.48}, "film": {"formula": "TiSi2", "space_group": "Fddd", "lattice_lengths_A": [4.777, 8.226, 8.508], "face": "(010)", "cells_in_the_ending": 1, "outer_planes_before_relaxing": "Si, Ti at 0.7 Å, Si at 1.4 Å, Si at 2.1 Å", "on_the_relaxed_bare_face": "each element's outermost atom lies at a depth of 0.0 Å for Si and 0.5 Å for Ti", "note": "The lattice lengths are the unstrained crystal's, and the bare levels the strained film's.", "bare_work_function_eV": 4.49}, "fit": "7 cells of TiSi₂(010) on 3 of ZnSnAs₂(110), with [30-1] along [1-10], in 145.3 Å² and 258 atoms; the film is strained by +3.2% and −1.1% in the plane and −0.1% along its normal", "values": {"electron_barrier_eV": 0.05, "hole_barrier_eV": 0.59, "work_of_separation_J_per_m2": 1.45, "shortest_distance_across_A": 2.33, "interface_dipole_eV": -0.04}, "standard_errors": {"electron_barrier_eV": 0.2, "hole_barrier_eV": 0.2, "interface_dipole_eV": 0.2}, "definitions": {"electron_barrier_eV": "The substrate's conduction edge less the Fermi level.", "hole_barrier_eV": "The Fermi level less the substrate's valence edge.", "work_of_separation_J_per_m2": "The energy to part the interface into two relaxed slabs, with the film still strained.", "shortest_distance_across_A": "The shortest distance between an atom of the substrate and one of the film.", "interface_dipole_eV": "How far joining raises the film's levels against the substrate's, from where a common vacuum level puts them.", "standard_errors": "Rough allowances for tied endings, a field in a slab, charge in r²SCAN's bands or a semimetal's gap on the k-mesh. They aren't statistical, and leave out the method's own error."}, "search": ["the learned potential PET-MAD, with D3's dispersion, relaxed 32 placings, and has a work of separation of 1.63 J/m² for this one", "ZnSnAs₂ ends, before relaxing and in one cell of its face, in ZnSnAs₂, ZnSnAs₂ at 2.2 Å", "TiSi₂ ends, before relaxing and in one cell of its face, in Si, Ti at 0.7 Å, Si at 1.4 Å, Si at 2.1 Å"], "other_endings": [], "bonding": "shortest distance across 2.33 Å (Si–As, the film's atom first); contacts within 1.17 times their covalent radii and 0.7 Å of both atoms' shortest: Si–As 3.4 per nm² at 2.33–2.49 Å, Si–Zn 3.4 per nm² at 2.42–2.63 Å, Ti–As 4.1 per nm² at 2.49–2.76 Å, Si–Sn 3.4 per nm² at 2.69–2.92 Å, Ti–Zn 2.1 per nm² at 2.88–3.04 Å, Ti–Sn 2.8 per nm² at 2.90–3.14 Å", "structure": {"cell_A": [[4.775, 6.757, 0.0], [-16.731, 6.757, 0.0], [0.0, 0.0, 48.0]], "symbols": "As Zn Sn As As Zn Sn As As Zn Sn As As Zn Sn As As Zn Sn As As Zn Sn As As Zn Sn As As Zn Sn As As Zn Sn As As Zn Sn As As Zn Sn As As Zn Sn As As Zn Sn As As Zn Sn As As Zn Sn As As Zn Sn As As Zn Sn As As Zn Sn As As Zn Sn As As Zn Sn As As Zn Sn As As Zn Sn As As Zn Sn As As Zn Sn As As Zn Sn As As Zn Sn As As Zn Sn As As Zn Sn As As Zn Sn As As Zn Sn As As Zn Sn As As Zn Sn As As Zn Sn As Si Ti Si Si Ti Si Si Ti Si Si Ti Si Si Ti Si Si Ti Si Si Ti Si Si Ti Si Si Ti Si Si Ti Si Si Ti Si Si Ti Si Si Ti Si Si Ti Si Si Ti Si Si Ti Si Si Ti Si Si Ti Si Si Ti Si Si Ti Si Si Ti Si Si Ti Si Si Ti Si Si Ti Si Si Ti Si Si Ti Si Si Ti Si Si Ti Si Si Ti Si Si Ti Si Si Ti Si Si Ti Si Si Ti Si Si Ti Si Si Ti Si Si Ti Si Si Ti Si Si Ti Si Si Ti Si Si Ti Si Si Ti Si Si Ti Si", "substrate_atoms": 132, "positions_from_the_learned_potential_A": [[-9.48, 4.08, 7.14], [-6.89, 9.85, 7.81], [-9.19, 6.59, 7.77], [-6.96, 7.55, 7.09], [-8.32, 11.08, 9.32], [-6.06, 6.8, 9.27], [-3.58, 10.11, 9.39], [-3.69, 7.49, 9.53], [-7.22, 7.52, 11.36], [-9.55, 6.75, 11.5], [-7.17, 10.14, 11.48], [-9.49, 4.29, 11.58], [-3.53, 7.68, 13.44], [-10.76, 10.14, 13.54], [-5.98, 6.76, 13.54], [-8.43, 10.9, 13.64], [-9.62, 4.14, 15.51], [-7.17, 10.14, 15.61], [-9.56, 6.76, 15.61], [-7.12, 7.68, 15.71], [-8.31, 11.06, 17.58], [-5.98, 6.76, 17.68], [-10.76, 10.14, 17.68], [-3.65, 7.52, 17.78], [-7.23, 7.52, 19.65], [-9.56, 6.76, 19.75], [-7.17, 10.14, 19.75], [-9.5, 4.3, 19.84], [-3.53, 7.68, 21.72], [-3.59, 10.14, 21.82], [-5.98, 6.76, 21.82], [-8.43, 10.9, 21.91], [-9.62, 4.19, 23.71], [-7.1, 10.12, 23.77], [-9.58, 6.78, 23.88], [-7.16, 7.73, 23.91], [-8.12, 10.99, 25.75], [-13.16, 6.65, 25.8], [-10.59, 10.16, 25.76], [-3.74, 7.57, 25.94], [-6.56, 7.73, 28.05], [-10.18, 6.95, 28.21], [-7.44, 10.27, 28.24], [-9.41, 4.48, 27.95], [-11.87, 10.83, 7.14], [-14.06, 9.85, 7.81], [-11.58, 13.34, 7.77], [-14.13, 7.55, 7.09], [1.25, 4.32, 9.32], [-13.23, 6.8, 9.27], [-10.75, 10.11, 9.39], [-10.86, 7.49, 9.53], [-14.39, 7.52, 11.36], [-11.95, 13.5, 11.5], [-14.34, 10.14, 11.48], [-11.88, 11.05, 11.58], [-10.7, 7.68, 13.44], [-1.2, 3.38, 13.54], [-13.15, 6.76, 13.54], [1.14, 4.14, 13.64], [-12.01, 10.9, 15.51], [2.39, 3.38, 15.61], [-0.0, 0.0, 15.61], [-14.29, 7.68, 15.71], [1.25, 4.3, 17.58], [-13.15, 6.76, 17.68], [-1.2, 3.38, 17.68], [-10.81, 7.52, 17.78], [-14.4, 7.52, 19.65], [-0.0, 0.0, 19.75], [2.39, 3.38, 19.75], [-11.9, 11.06, 19.84], [-10.7, 7.68, 21.72], [-10.76, 10.14, 21.82], [-13.15, 6.76, 21.82], [1.14, 4.14, 21.91], [-12.06, 10.92, 23.76], [2.34, 3.41, 23.96], [4.72, 6.77, 23.94], [-14.34, 7.7, 23.98], [1.27, 4.29, 26.03], [1.13, 6.77, 26.06], [-1.15, 3.29, 25.94], [-10.89, 7.58, 26.01], [-14.18, 6.79, 28.02], [4.6, 6.8, 28.46], [1.93, 3.59, 28.56], [-10.53, 11.21, 28.16], [-2.31, 4.08, 7.14], [-4.5, 3.09, 7.81], [-2.02, 6.59, 7.77], [0.21, 7.55, 7.09], [-5.92, 4.32, 9.32], [1.11, 6.8, 9.27], [-1.18, 3.35, 9.39], [-1.3, 0.74, 9.53], [-0.05, 7.52, 11.36], [-2.39, 6.75, 11.5], [-4.77, 3.39, 11.48], [-2.32, 4.29, 11.58], [-1.14, 0.92, 13.44], [-8.37, 3.38, 13.54], [1.19, 6.76, 13.54], [-6.03, 4.14, 13.64], [-2.45, 4.14, 15.51], [-4.78, 3.38, 15.61], [-2.39, 6.76, 15.61], [0.05, 7.68, 15.71], [-5.92, 4.3, 17.58], [1.19, 6.76, 17.68], [-8.37, 3.38, 17.68], [-1.25, 0.77, 17.78], [-0.06, 7.52, 19.65], [-2.39, 6.76, 19.75], [-4.78, 3.38, 19.75], [-2.34, 4.3, 19.84], [-1.14, 0.92, 21.72], [-1.2, 3.38, 21.82], [1.19, 6.76, 21.82], [-6.03, 4.14, 21.91], [-2.42, 4.1, 23.79], [-4.76, 3.38, 23.88], [-2.37, 6.73, 23.86], [0.07, 7.68, 24.02], [-5.96, 4.4, 25.77], [-6.1, 6.8, 25.84], [-8.34, 3.42, 25.81], [-1.22, 0.67, 26.26], [-0.24, 8.05, 27.85], [-2.33, 6.84, 27.75], [-5.2, 4.11, 28.28], [-2.47, 4.38, 27.88], [-1.37, 4.51, 40.91], [0.48, 7.19, 40.36], [-2.15, 1.5, 39.46], [-4.14, 2.87, 39.15], [-1.94, 3.84, 38.32], [0.45, 7.23, 37.63], [-2.11, 1.43, 36.97], [-4.16, 2.88, 36.35], [-1.94, 3.84, 35.58], [0.45, 7.22, 35.01], [-2.1, 1.42, 34.28], [-4.15, 2.85, 33.63], [-1.92, 3.83, 33.0], [0.47, 7.21, 32.25], [-1.68, 6.18, 31.49], [-4.25, 2.92, 31.16], [-2.0, 3.74, 30.26], [1.24, 7.96, 29.69], [-5.47, 7.4, 40.91], [-3.62, 10.09, 40.36], [-6.25, 4.4, 39.46], [-8.23, 5.76, 39.15], [-6.04, 6.74, 38.32], [-3.64, 10.13, 37.63], [-6.21, 4.32, 36.97], [-8.26, 5.77, 36.35], [-6.04, 6.74, 35.58], [-3.65, 10.12, 35.01], [-6.2, 4.32, 34.24], [-8.26, 5.78, 33.61], [-6.03, 6.75, 32.96], [-3.67, 10.15, 32.25], [-5.93, 9.21, 31.37], [-8.32, 5.82, 31.14], [-6.02, 6.64, 30.22], [-7.77, 3.98, 29.65], [-5.81, 2.58, 40.91], [-3.96, 5.26, 40.36], [-1.81, 6.33, 39.46], [-3.8, 7.69, 39.15], [-1.6, 8.67, 38.32], [-3.98, 5.3, 37.63], [-1.77, 6.26, 36.97], [-3.82, 7.7, 36.35], [-1.6, 8.67, 35.58], [-3.99, 5.29, 35.01], [-1.77, 6.25, 34.23], [-3.81, 7.71, 33.62], [-1.59, 8.66, 32.94], [-3.97, 5.27, 32.28], [-6.18, 4.32, 31.57], [-3.93, 7.92, 31.16], [-1.57, 8.61, 30.14], [-3.42, 6.14, 29.81], [-9.57, 10.3, 40.91], [-12.49, 6.23, 40.36], [-10.34, 7.29, 39.46], [-12.33, 8.66, 39.15], [-10.14, 9.64, 38.32], [-12.52, 6.27, 37.63], [-10.3, 7.22, 36.97], [-12.36, 8.67, 36.35], [-10.14, 9.64, 35.58], [-12.52, 6.26, 35.01], [-10.31, 7.23, 34.24], [-12.35, 8.67, 33.58], [-10.14, 9.64, 32.95], [-12.55, 6.26, 32.23], [-9.99, 12.07, 31.39], [-12.41, 8.75, 31.03], [-10.16, 9.61, 30.17], [-12.26, 6.73, 29.62], [-9.9, 5.47, 40.91], [-8.06, 8.16, 40.36], [-5.91, 9.22, 39.46], [-7.9, 10.59, 39.15], [-10.48, 4.81, 38.32], [-8.08, 8.2, 37.63], [-5.87, 9.15, 36.97], [-7.92, 10.6, 36.35], [-10.47, 4.81, 35.58], [-8.09, 8.19, 35.01], [-5.87, 9.16, 34.21], [-7.93, 10.6, 33.59], [-10.5, 4.83, 32.96], [-8.09, 8.19, 32.23], [-10.35, 7.27, 31.52], [-7.98, 10.62, 31.04], [-10.54, 4.88, 30.19], [-8.41, 7.78, 29.6], [3.07, 6.44, 40.91], [0.14, 2.37, 40.36], [2.29, 3.43, 39.46], [0.3, 4.8, 39.15], [2.49, 5.78, 38.32], [0.12, 2.4, 37.63], [2.33, 3.36, 36.97], [0.28, 4.81, 36.35], [2.5, 5.77, 35.58], [0.11, 2.4, 35.01], [2.33, 3.36, 34.27], [0.29, 4.81, 33.58], [2.5, 5.78, 33.01], [0.14, 2.4, 32.34], [-2.03, 1.4, 31.62], [0.26, 4.74, 30.93], [2.49, 5.81, 30.32], [-0.13, 2.25, 29.75], [-14.0, 8.37, 40.91], [-12.15, 11.06, 40.36], [-10.01, 12.12, 39.46], [4.74, 6.73, 39.15], [-14.58, 7.71, 38.32], [-12.18, 11.09, 37.63], [-9.96, 12.05, 36.97], [4.71, 6.74, 36.35], [-14.57, 7.7, 35.58], [-12.18, 11.08, 35.01], [-9.97, 12.05, 34.22], [4.72, 6.74, 33.63], [-14.57, 7.7, 32.98], [-12.18, 11.1, 32.27], [2.31, 3.39, 31.58], [4.72, 6.73, 31.09], [-14.66, 7.83, 30.22], [-12.38, 11.04, 29.61]], "relaxed_positions_A": [[-9.48, 4.08, 7.14], [-6.89, 9.85, 7.81], [-9.19, 6.59, 7.77], [-6.96, 7.55, 7.09], [-8.32, 11.08, 9.32], [-6.06, 6.8, 9.27], [-3.58, 10.11, 9.39], [-3.69, 7.49, 9.53], [-7.22, 7.52, 11.36], [-9.55, 6.75, 11.5], [-7.17, 10.14, 11.48], [-9.49, 4.29, 11.58], [-3.53, 7.68, 13.44], [-10.76, 10.14, 13.54], [-5.98, 6.76, 13.54], [-8.43, 10.9, 13.64], [-9.62, 4.14, 15.51], [-7.17, 10.14, 15.61], [-9.56, 6.76, 15.61], [-7.12, 7.68, 15.71], [-8.31, 11.06, 17.58], [-5.98, 6.76, 17.68], [-10.76, 10.14, 17.68], [-3.65, 7.52, 17.78], [-7.23, 7.52, 19.65], [-9.56, 6.76, 19.75], [-7.17, 10.14, 19.75], [-9.5, 4.3, 19.84], [-3.53, 7.68, 21.72], [-3.59, 10.14, 21.82], [-5.98, 6.76, 21.82], [-8.43, 10.9, 21.91], [-9.61, 4.18, 23.71], [-7.09, 10.12, 23.78], [-9.58, 6.77, 23.88], [-7.16, 7.72, 23.91], [-8.13, 10.97, 25.77], [-13.15, 6.63, 25.76], [-10.62, 10.16, 25.78], [-3.79, 7.54, 25.95], [-6.48, 7.79, 28.06], [-10.2, 7.03, 28.25], [-7.44, 10.34, 28.29], [-9.4, 4.6, 27.93], [-11.87, 10.83, 7.14], [-14.06, 9.85, 7.81], [-11.58, 13.34, 7.77], [-14.13, 7.55, 7.09], [1.25, 4.32, 9.32], [-13.23, 6.8, 9.27], [-10.75, 10.11, 9.39], [-10.86, 7.49, 9.53], [-14.39, 7.52, 11.36], [-11.95, 13.5, 11.5], [-14.34, 10.14, 11.48], [-11.88, 11.05, 11.58], [-10.7, 7.68, 13.44], [-1.2, 3.38, 13.54], [-13.15, 6.76, 13.54], [1.14, 4.14, 13.64], [-12.01, 10.9, 15.51], [2.39, 3.38, 15.61], [0.0, 0.0, 15.61], [-14.29, 7.68, 15.71], [1.25, 4.3, 17.58], [-13.15, 6.76, 17.68], [-1.2, 3.38, 17.68], [-10.81, 7.52, 17.78], [-14.4, 7.52, 19.65], [0.0, 0.0, 19.75], [2.39, 3.38, 19.75], [-11.9, 11.06, 19.84], [-10.7, 7.68, 21.72], [-10.76, 10.14, 21.82], [-13.15, 6.76, 21.82], [1.14, 4.14, 21.91], [-12.06, 10.9, 23.75], [2.32, 3.42, 23.98], [4.73, 6.74, 23.93], [-14.34, 7.71, 23.96], [1.26, 4.27, 26.07], [1.14, 6.74, 26.05], [-1.17, 3.24, 25.95], [-10.89, 7.58, 26.0], [-14.23, 6.95, 27.96], [4.68, 6.86, 28.46], [2.17, 3.36, 28.43], [-10.49, 11.25, 28.15], [-2.31, 4.08, 7.14], [-4.5, 3.09, 7.81], [-2.02, 6.59, 7.77], [0.21, 7.55, 7.09], [-5.92, 4.32, 9.32], [1.11, 6.8, 9.27], [-1.18, 3.35, 9.39], [-1.3, 0.74, 9.53], [-0.05, 7.52, 11.36], [-2.39, 6.75, 11.5], [-4.77, 3.39, 11.48], [-2.32, 4.29, 11.58], [-1.14, 0.92, 13.44], [-8.37, 3.38, 13.54], [1.19, 6.76, 13.54], [-6.03, 4.14, 13.64], [-2.45, 4.14, 15.51], [-4.78, 3.38, 15.61], [-2.39, 6.76, 15.61], [0.05, 7.68, 15.71], [-5.92, 4.3, 17.58], [1.19, 6.76, 17.68], [-8.37, 3.38, 17.68], [-1.25, 0.77, 17.78], [-0.06, 7.52, 19.65], [-2.39, 6.76, 19.75], [-4.78, 3.38, 19.75], [-2.34, 4.3, 19.84], [-1.14, 0.92, 21.72], [-1.2, 3.38, 21.82], [1.19, 6.76, 21.82], [-6.03, 4.14, 21.91], [-2.42, 4.09, 23.78], [-4.77, 3.37, 23.9], [-2.38, 6.72, 23.88], [0.07, 7.67, 24.01], [-5.96, 4.34, 25.83], [-6.15, 6.74, 25.84], [-8.36, 3.38, 25.83], [-1.22, 0.62, 26.25], [-0.28, 8.06, 27.79], [-2.32, 6.8, 27.71], [-5.21, 4.19, 28.4], [-2.51, 4.36, 27.84], [-1.39, 4.6, 40.98], [0.46, 7.28, 40.42], [-2.17, 1.59, 39.52], [-4.16, 2.96, 39.22], [-1.97, 3.93, 38.38], [0.43, 7.32, 37.69], [-2.13, 1.52, 37.04], [-4.18, 2.97, 36.42], [-1.96, 3.93, 35.65], [0.43, 7.31, 35.08], [-2.13, 1.52, 34.26], [-4.19, 2.97, 33.63], [-1.96, 3.93, 33.0], [0.43, 7.33, 32.32], [-1.68, 6.26, 31.5], [-4.17, 2.96, 31.05], [-1.95, 3.92, 30.28], [0.75, 7.31, 29.74], [-5.49, 7.49, 40.98], [-3.64, 10.18, 40.42], [-6.27, 4.49, 39.52], [-8.26, 5.85, 39.22], [-6.06, 6.83, 38.38], [-3.67, 10.22, 37.69], [-6.23, 4.41, 37.04], [-8.28, 5.86, 36.42], [-6.06, 6.83, 35.65], [-3.67, 10.21, 35.08], [-6.23, 4.42, 34.29], [-8.28, 5.87, 33.66], [-6.06, 6.83, 33.0], [-3.68, 10.24, 32.28], [-5.93, 9.3, 31.38], [-8.32, 5.89, 31.13], [-6.04, 6.74, 30.27], [-7.83, 4.08, 29.65], [-5.83, 2.67, 40.98], [-3.98, 5.35, 40.42], [-1.83, 6.42, 39.52], [-3.82, 7.78, 39.22], [-1.63, 8.76, 38.38], [-4.0, 5.39, 37.69], [-1.79, 6.35, 37.04], [-3.84, 7.79, 36.42], [-1.62, 8.76, 35.65], [-4.01, 5.38, 35.08], [-1.79, 6.35, 34.26], [-3.84, 7.8, 33.64], [-1.62, 8.77, 32.98], [-3.99, 5.39, 32.29], [-6.16, 4.37, 31.6], [-3.92, 7.99, 31.16], [-1.56, 8.68, 30.15], [-3.43, 6.21, 29.8], [-9.59, 10.39, 40.98], [-12.52, 6.32, 40.42], [-10.37, 7.38, 39.52], [-12.35, 8.75, 39.22], [-10.16, 9.73, 38.38], [-12.54, 6.36, 37.69], [-10.33, 7.31, 37.04], [-12.38, 8.76, 36.42], [-10.16, 9.72, 35.65], [-12.54, 6.35, 35.08], [-10.33, 7.32, 34.28], [-12.38, 8.75, 33.61], [-10.17, 9.73, 32.95], [-12.57, 6.33, 32.24], [-10.01, 12.16, 31.39], [-12.39, 8.78, 30.98], [-10.15, 9.7, 30.2], [-12.35, 6.73, 29.57], [-9.93, 5.56, 40.98], [-8.08, 8.25, 40.42], [-5.93, 9.31, 39.52], [-7.92, 10.68, 39.22], [-10.5, 4.9, 38.38], [-8.1, 8.29, 37.69], [-5.89, 9.24, 37.04], [-7.94, 10.69, 36.42], [-10.5, 4.9, 35.65], [-8.11, 8.28, 35.08], [-5.89, 9.25, 34.25], [-7.94, 10.69, 33.63], [-10.51, 4.92, 33.0], [-8.1, 8.28, 32.24], [-10.36, 7.34, 31.52], [-8.0, 10.71, 31.08], [-10.56, 4.96, 30.22], [-8.38, 7.9, 29.58], [3.04, 6.53, 40.98], [0.12, 2.46, 40.42], [2.27, 3.52, 39.52], [0.28, 4.89, 39.22], [2.47, 5.87, 38.38], [0.09, 2.49, 37.69], [2.31, 3.45, 37.04], [0.26, 4.9, 36.42], [2.47, 5.86, 35.65], [0.09, 2.49, 35.08], [2.31, 3.44, 34.29], [0.25, 4.88, 33.62], [2.46, 5.86, 33.02], [0.08, 2.47, 32.34], [-2.12, 1.5, 31.37], [0.3, 4.86, 30.84], [2.54, 5.82, 30.36], [-0.1, 2.42, 29.7], [-14.03, 8.46, 40.98], [-12.18, 11.15, 40.42], [-10.03, 12.21, 39.52], [4.72, 6.82, 39.22], [-14.6, 7.8, 38.38], [-12.2, 11.18, 37.69], [-9.99, 12.14, 37.04], [4.69, 6.83, 36.42], [-14.6, 7.79, 35.65], [-12.21, 11.17, 35.08], [-9.99, 12.14, 34.25], [4.69, 6.82, 33.67], [-14.6, 7.79, 32.98], [-12.22, 11.18, 32.24], [2.28, 3.43, 31.55], [4.69, 6.85, 31.09], [-14.67, 7.86, 30.24], [-12.34, 11.09, 29.58]], "largest_force_eV_per_A": 0.079}, "notes_on_the_results": {"warnings": ["The Fermi level has reached r²SCAN's own conduction band, whose carriers hold it back, so the barriers are less sure. The edges are read just behind the relaxed atoms.", "The joined cell has rearranged, moving an atom of As in ZnSnAs₂ by 1.4 Å, and another search could end elsewhere."]}, "run_times": ["structure search with the learned potential PET-MAD and D3 (258 atoms): 449 s on 16 vCPUs (Intel Xeon).", "r²SCAN+rVV10 potentials and edges of a bulk crystal in our DFT code (8 atoms): 6 s on 16 vCPUs (AMD EPYC).", "HSE06 band edges of a bulk crystal in our DFT code (8 atoms): 9 s on 16 vCPUs (AMD EPYC).", "r²SCAN+rVV10 relaxation of a slab in our DFT code, 3 runs (126 to 258 atoms): 350 to 3,615 s each on 16 vCPUs (Intel Xeon).", "r²SCAN+rVV10 single point of a slab in our DFT code (258 atoms): 459 s on 60 vCPUs (Intel Xeon).", "r²SCAN+rVV10 single point of a slab in our DFT code, 2 runs (126 to 132 atoms): 105 to 317 s each on 16 vCPUs (Intel Xeon)."]}